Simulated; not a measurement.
{"material": "amorphous La₅₀Si₂₈Al₂₂ oxide", "family": "silicate, aluminate and oxynitride glasses", "design": {"Al": 22, "Mg": 0, "Sr": 0, "La": 50, "Y": 0, "Sc": 0, "Ta": 0, "Ti": 0, "nitrogen": 0}, "nominal_atomic_percent": {"La": 18.94, "Si": 10.61, "Al": 8.33, "O": 62.12}, "method": "One small cell of this glass, which a learned potential quenched from the melt. r²SCAN in the DFT code relaxed the atoms without spin, in a cell whose volume the potential had set, and HSE06 was run on the result. A gap lies between a cell's highest filled and lowest empty levels at Γ, so tail and defect states count. The formation energy is from the elements' crystals and O₂ and N₂ molecules, with no correction. The quench is many orders of magnitude faster than any real melt's, and the glass has no hydrogen or pores, so a deposited film may be denser or lighter. This composition may crystallise or unmix when it is really melted.", "check_against_measurements": "None of these values has been checked against measurements.", "atoms_in_the_cell": {"Al": 7, "La": 15, "O": 49, "Si": 8}, "shows_crystalline_order": false, "formation_energy_ev_per_atom": -3.374, "r2scan_gap_ev": 4.167, "hse06_gap_ev": 5.252, "relaxation": {"converged": true, "steps": 7, "energy_change_ev": -0.137, "largest_force_left_ev_per_angstrom": 0.045}, "structure_from_the_learned_potential": {"cubic_cell_side_angstrom": 10.491, "positions_angstrom": {"Al": [[8.851, 9.928, 2.01], [1.402, 4.7, 1.951], [9.991, 2.089, 2.035], [4.34, 3.949, 5.024], [7.011, 2.5, 3.589], [7.095, 1.951, 0.491], [5.445, 1.121, 5.143]], "La": [[5.53, 5.273, 2.247], [4.271, 1.692, 1.667], [2.093, 9.452, 6.342], [4.721, 9.282, 9.879], [9.342, 4.556, 9.674], [6.277, 2.083, 8.021], [5.738, 8.847, 3.216], [8.47, 8.6, 7.883], [2.123, 2.809, 7.486], [9.195, 6.316, 2.847], [7.212, 5.836, 5.811], [0.261, 5.841, 6.546], [10.267, 0.736, 9.571], [1.887, 9.363, 2.114], [9.516, 1.796, 5.863]], "O": [[9.197, 7.946, 5.564], [7.678, 2.879, 9.623], [2.476, 0.888, 3.287], [6.411, 7.997, 6.444], [1.916, 7.115, 10.266], [3.929, 5.82, 9.071], [10.172, 2.622, 0.365], [7.077, 1.757, 5.521], [10.398, 5.226, 1.247], [8.769, 2.421, 3.29], [2.759, 4.811, 0.794], [7.626, 5.948, 0.746], [1.037, 3.023, 2.616], [5.63, 1.157, 10.304], [3.988, 8.702, 7.586], [3.614, 4.664, 6.6], [1.377, 2.504, 5.214], [3.345, 8.009, 3.449], [5.538, 7.505, 1.145], [4.901, 9.939, 5.432], [6.042, 4.711, 7.592], [10.241, 3.366, 7.425], [0.948, 8.116, 7.926], [3.399, 3.294, 3.571], [8.135, 0.673, 0.993], [2.023, 7.124, 5.511], [10.431, 0.338, 1.948], [5.764, 1.1, 3.416], [6.914, 8.123, 9.583], [8.321, 9.839, 3.753], [2.039, 9.612, 10.095], [8.91, 6.205, 7.815], [9.237, 5.188, 4.895], [6.048, 3.93, 4.288], [6.454, 2.995, 1.805], [10.336, 8.403, 3.175], [1.433, 4.908, 8.869], [6.026, 10.205, 7.836], [4.374, 2.273, 5.886], [8.868, 0.457, 7.789], [0.087, 10.173, 5.182], [4.212, 9.934, 1.579], [4.109, 5.679, 4.277], [7.953, 8.443, 1.565], [1.662, 5.836, 3.265], [10.085, 8.758, 10.026], [1.397, 0.712, 7.748], [6.825, 6.662, 3.54], [4.201, 3.237, 8.733]], "Si": [[9.596, 9.088, 4.489], [2.487, 5.618, 9.865], [2.055, 2.369, 3.779], [4.485, 4.682, 8.007], [5.349, 9.139, 6.818], [1.107, 8.369, 9.529], [7.091, 7.473, 0.554], [2.784, 6.639, 4.157]]}}, "structure_relaxed_by_dft": {"cubic_cell_side_angstrom": 10.491, "positions_angstrom": {"Al": [[8.873, 9.918, 2.005], [1.399, 4.719, 1.942], [10.013, 2.118, 2.039], [4.333, 3.957, 5.044], [7.015, 2.515, 3.584], [7.085, 1.91, 0.493], [5.444, 1.15, 5.148]], "La": [[5.521, 5.297, 2.264], [4.267, 1.726, 1.691], [2.1, 9.427, 6.379], [4.781, 9.311, 9.887], [9.325, 4.56, 9.674], [6.269, 2.112, 8.017], [5.769, 8.868, 3.248], [8.504, 8.58, 7.86], [2.089, 2.8, 7.497], [9.205, 6.325, 2.869], [7.196, 5.826, 5.817], [0.27, 5.805, 6.524], [10.2, 0.805, 9.518], [1.884, 9.388, 2.101], [9.493, 1.762, 5.856]], "O": [[9.22, 7.904, 5.493], [7.709, 2.812, 9.627], [2.464, 0.908, 3.29], [6.436, 8.04, 6.376], [1.846, 7.08, 10.287], [3.897, 5.81, 9.075], [10.16, 2.638, 0.374], [7.071, 1.807, 5.512], [10.387, 5.233, 1.256], [8.772, 2.431, 3.267], [2.745, 4.797, 0.781], [7.612, 5.936, 0.758], [1.051, 3.039, 2.612], [5.593, 1.164, 10.302], [4.033, 8.679, 7.597], [3.585, 4.664, 6.61], [1.339, 2.547, 5.209], [3.379, 7.995, 3.415], [5.559, 7.544, 1.156], [4.896, 9.973, 5.454], [6.019, 4.684, 7.601], [10.182, 3.255, 7.529], [0.959, 8.09, 7.936], [3.402, 3.296, 3.595], [8.089, 0.603, 0.972], [2.016, 7.134, 5.479], [10.43, 0.368, 1.922], [5.768, 1.112, 3.424], [6.966, 8.118, 9.599], [8.321, 9.845, 3.758], [2.123, 9.561, 10.1], [8.918, 6.19, 7.777], [9.203, 5.151, 4.918], [6.042, 3.945, 4.284], [6.458, 2.987, 1.798], [10.327, 8.441, 3.112], [1.392, 4.885, 8.881], [6.044, 10.212, 7.848], [4.384, 2.291, 5.911], [8.851, 0.425, 7.73], [0.109, 10.152, 5.165], [4.21, 9.969, 1.604], [4.11, 5.68, 4.305], [7.99, 8.405, 1.588], [1.673, 5.853, 3.248], [10.119, 8.814, 10.008], [1.454, 0.683, 7.777], [6.807, 6.67, 3.552], [4.172, 3.225, 8.732]], "Si": [[9.61, 9.084, 4.464], [2.452, 5.608, 9.858], [2.049, 2.392, 3.792], [4.461, 4.671, 8.013], [5.369, 9.155, 6.821], [1.126, 8.376, 9.531], [7.109, 7.468, 0.569], [2.797, 6.649, 4.148]]}}, "run_times": ["a learned potential's quench at 7 K/ps in LAMMPS, 4 melts to a run, 4 runs (399 to 404 atoms): 3,687 to 3,873 s each on 4 vCPUs (Intel Xeon).", "a learned potential's quench of 6 small cells in LAMMPS (79 atoms): 157 s on 4 vCPUs (AMD EPYC).", "r²SCAN relaxation, 6 runs (79 to 82 atoms): 35 to 109 s each on 16 vCPUs (AMD EPYC, Intel Xeon).", "r²SCAN single point, 6 runs (79 to 82 atoms): 6 to 12 s each on 16 vCPUs (AMD EPYC).", "HSE06 single point, 6 runs (79 to 82 atoms): 14 to 19 s each on 16 vCPUs (AMD EPYC)."]}